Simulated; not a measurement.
{"material": "Fddd TiSi₂(010) on R-3 ZnGeO₃(0001)", "family": "metals on semiconductors and insulators", "design": {"substrate": "ZnGeO3", "film": "TiSi2", "fit": 1}, "method": "One abrupt interface between two stoichiometric slabs in vacuum, at 0 K, with the film strained to the substrate. Indices are on the axes of each space group's standard setting. Each crystal was relaxed beforehand in r²SCAN+rVV10 in VASP. The learned potential PET-MAD ranked its faces and endings, and with D3 chose the arrangement, and but for magnetic metals and some other magnets set the film's thinning and inner displacements and each slab's far face, which DFT holds as they are. r²SCAN+rVV10 in our DFT code (PAW, 480 eV, dipole correction) relaxed up to 6 Å on each side of the interface, and the same atoms of each slab alone, for up to three pairs of endings. The values are those of the pair with the highest work of separation less the cost of its two cuts, which is the potential's less what the bare slabs gain in DFT. Band edges are those of the unstrained bulk crystals in HSE06, plus any spin–orbit shift from r²SCAN in VASP, lined up by the atoms' potentials in each slab's middle, and followed to the interface along any field there.", "check_against_measurements": {"summary": "The barriers were compared with published measurements on 249 pairs, whatever face was measured and with a pair's two barriers related by its measured gap, and were 0.45 eV off for electrons and 0.53 for holes (root mean square), with the largest misses on wide gaps. Their differences between two substrates under one metal beat predicting none, though for electrons only narrowly without the gaps of over 5 eV, but those between two metals on one substrate didn't: they were 0.44 eV off against 0.38, though 70% of those measured at 0.2 eV or more had the right sign. The works were compared with those of 62 pairs, mostly from liquid drops on ceramics or glass and then raised by 28% (the median by which the solid metals' calculated surface energies exceed their liquids' measured surface tensions), and were 0.76 J/m² too high on average, most of all on nitrides, SiC and diamond, and their differences were worse than predicting none (1.04 against 0.54 J/m²). The dipole is unchecked. Where two metals' barriers were calculated to differ by 0.65 eV or more, the measured difference was typically a third of that, so a ranking of metals is the calculation's, and may not hold in real contacts. The 25 electron barriers that were calculated at 0.6 eV or less, with 1.5 eV or more for holes, were 0.5 eV too low on average. About a fifth of the library was added after this comparison: most of its magnets, ordered alloys and semimetals, every crystal of over 24 atoms, and those with Pr, Nd or a noble gas. Eleven electron barriers with those metals, seven of them Cr's, were then 0.77 eV off, or 0.43 without Cr on BN, which was 2.2 eV too low. Three more were stopped unfinished.", "properties": {"electron barrier": {"bar": "missed, with an error in a change of substrate of 0.63 eV, against a bar of 0.40 and 1.31 for predicting no change", "least_change_taken_as_resolved": "0.65 eV"}, "hole barrier": {"bar": "missed, with an error in a change of substrate of 0.80 eV, against a bar of 0.40 and 1.71 for predicting no change", "least_change_taken_as_resolved": "0.8 eV"}}, "failed": {"a barrier's change between two metals on one substrate": "an error of 0.44 eV, against a bar of 0.40 and 0.38 for predicting no change", "work of separation": "an error in a change of 1.04 J/m², against a bar of 0.45 and 0.54 for predicting no change"}}, "known_limit": "Against measurements of liquid metals on crystals with a gap, this method's works of separation did worse than predicting no change. They are those of ideal, clean faces, and can be many times the measured ones, above all on diamond, SiC and nitrides. Our DFT code often warns that a k-mesh, which is shifted off Γ, lacks the crystal's symmetry. For 107 bulk crystals with that warning, the HSE06 gaps were within 0.1 eV of VASP's. Its effect on the slabs is untested.", "warnings": ["Nothing tests how far the two crystals would react in time, or whether this interface could be grown. Other faces, endings or oxygen contents can give very different values."], "caution": "Some of these results are doubtful; see the notes after them.", "substrate": {"formula": "ZnGeO3", "space_group": "R-3", "lattice_lengths_A": [4.965, 4.965, 13.788], "face": "(0001)", "cells_in_the_ending": 1, "outer_planes_before_relaxing": "Zn, O₃ at 0.8 Å, Ge₂ at 1.8 Å, O₃ at 2.9 Å", "on_the_relaxed_bare_face": "each element's outermost atom lies at a depth of 0.0 Å for Zn, 0.3 Å for O and 1.2 Å for Ge", "hse06_gap_eV": 4.46, "r2scan_rvv10_gap_without_spin_orbit_coupling_eV": 3.2, "spin_orbit_coupling_included": true, "bare_ionisation_energy_eV": 7.71, "bare_electron_affinity_eV": 3.25}, "film": {"formula": "TiSi2", "space_group": "Fddd", "lattice_lengths_A": [4.777, 8.226, 8.508], "face": "(010)", "cells_in_the_ending": 1, "outer_planes_before_relaxing": "Si, Ti at 0.7 Å, Si at 1.4 Å, Si at 2.1 Å", "on_the_relaxed_bare_face": "each element's outermost atom lies at a depth of 0.0 Å for Si and 0.6 Å for Ti", "note": "The lattice lengths are the unstrained crystal's, and the bare levels the strained film's.", "bare_work_function_eV": 4.61}, "fit": "1 cell of TiSi₂(010) on 1 of ZnGeO₃(0001), with [10-1] along [1-210], in 21.4 Å² and 58 atoms; the film is strained by +3.9% and +1.1% in the plane and −0.3% along its normal", "values": {"electron_barrier_eV": 0.17, "hole_barrier_eV": 4.29, "work_of_separation_J_per_m2": 1.19, "shortest_distance_across_A": 1.92, "interface_dipole_eV": 1.2}, "standard_errors": {"electron_barrier_eV": 0.2, "hole_barrier_eV": 0.2, "interface_dipole_eV": 0.2}, "definitions": {"electron_barrier_eV": "The substrate's conduction edge less the Fermi level.", "hole_barrier_eV": "The Fermi level less the substrate's valence edge.", "work_of_separation_J_per_m2": "The energy to part the interface into two relaxed slabs, with the film still strained.", "shortest_distance_across_A": "The shortest distance between an atom of the substrate and one of the film.", "interface_dipole_eV": "How far joining raises the film's levels against the substrate's, from where a common vacuum level puts them.", "standard_errors": "Rough allowances for tied endings, a field in a slab, charge in r²SCAN's bands or a semimetal's gap on the k-mesh. They aren't statistical, and leave out the method's own error."}, "search": ["the learned potential PET-MAD, with D3's dispersion, relaxed 32 placings, and has a work of separation of 1.45 J/m² for this one", "ZnGeO₃ ends, before relaxing and in one cell of its face, in Zn, O₃ at 0.8 Å, Ge₂ at 1.8 Å, O₃ at 2.9 Å", "TiSi₂ ends, before relaxing and in one cell of its face, in Si, Ti at 0.7 Å, Si at 1.4 Å, Si at 2.1 Å"], "other_endings": [], "bonding": "shortest distance across 1.92 Å (Si–O, the film's atom first); contacts within 1.17 times their covalent radii and 0.7 Å of both atoms' shortest: Si–O 4.7 per nm² at 1.92 Å, Ti–O 4.7 per nm² at 2.44 Å, Si–Zn 4.7 per nm² at 2.47 Å, Ti–Zn 4.7 per nm² at 2.68 Å", "structure": {"cell_A": [[4.965, 0.0, 0.0], [-2.483, 4.3, 0.0], [0.0, 0.0, 43.2]], "symbols": "Zn O O O Ge Ge O O O Zn Zn O O O Ge Ge O O O Zn Zn O O O Ge Ge O O O Zn Zn O O O Ge Ge O O O Zn Si Ti Si Si Ti Si Si Ti Si Si Ti Si Si Ti Si Si Ti Si", "substrate_atoms": 40, "positions_from_the_learned_potential_A": [[-2.48, 4.3, 6.97], [1.58, 2.68, 7.25], [4.01, 1.6, 7.25], [1.86, 0.02, 7.25], [-0.0, 2.87, 8.21], [2.48, 1.43, 8.36], [0.87, 1.6, 9.36], [-1.53, 2.75, 9.36], [0.67, 4.25, 9.36], [2.48, 4.3, 10.18], [0.0, 2.87, 11.07], [4.11, 1.25, 11.86], [1.51, 0.12, 11.86], [1.83, 2.93, 11.86], [2.48, 1.43, 12.77], [2.48, 4.3, 13.07], [3.34, 0.19, 13.97], [0.97, 1.31, 13.97], [3.13, 2.8, 13.97], [-0.0, 2.87, 14.75], [2.48, 1.43, 15.68], [-0.86, 4.11, 16.46], [1.51, 2.99, 16.46], [-0.65, 1.5, 16.46], [0.0, 0.0, 17.36], [-0.0, 2.87, 17.66], [-1.62, 3.05, 18.57], [0.97, 4.18, 18.57], [0.65, 1.37, 18.57], [2.48, 1.44, 19.24], [2.48, 4.27, 20.23], [1.62, 2.66, 21.06], [4.0, 1.52, 21.1], [-0.65, 4.27, 21.08], [0.03, 2.81, 22.02], [2.45, 1.36, 22.17], [0.88, 1.56, 23.11], [3.38, 2.66, 23.24], [0.58, 4.22, 23.25], [-0.02, 0.14, 23.99], [1.08, 4.02, 36.23], [-0.83, 2.22, 35.63], [1.63, 2.11, 34.86], [0.38, 0.05, 34.51], [2.84, 0.04, 33.68], [-0.86, 2.18, 32.92], [1.61, 2.19, 32.36], [0.36, 0.04, 31.68], [2.85, 0.04, 30.96], [-0.87, 2.19, 30.33], [1.61, 2.19, 29.57], [0.37, 0.04, 28.97], [2.85, 0.05, 28.34], [-0.87, 2.2, 27.64], [1.6, 2.15, 26.72], [0.32, 0.04, 26.43], [0.29, 4.28, 25.59], [3.59, 2.3, 25.05]], "relaxed_positions_A": [[-2.48, 4.3, 6.97], [1.58, 2.68, 7.25], [4.01, 1.6, 7.25], [1.86, 0.02, 7.25], [-0.0, 2.87, 8.21], [2.48, 1.43, 8.36], [0.87, 1.6, 9.36], [-1.53, 2.75, 9.36], [0.67, 4.25, 9.36], [2.48, 4.3, 10.18], [0.0, 2.87, 11.07], [4.11, 1.25, 11.86], [1.51, 0.12, 11.86], [1.83, 2.93, 11.86], [2.48, 1.43, 12.77], [2.48, 4.3, 13.07], [3.34, 0.19, 13.97], [0.97, 1.31, 13.97], [3.13, 2.8, 13.97], [0.0, 2.87, 14.75], [2.48, 1.43, 15.68], [-0.86, 4.11, 16.46], [1.51, 2.99, 16.46], [-0.65, 1.5, 16.46], [0.0, 0.0, 17.36], [0.0, 2.87, 17.66], [-1.62, 3.05, 18.57], [0.97, 4.18, 18.57], [0.65, 1.37, 18.57], [2.48, 1.44, 19.32], [2.48, 4.29, 20.29], [1.62, 2.67, 21.04], [3.98, 1.54, 21.06], [-0.64, 4.29, 21.05], [0.02, 2.83, 22.02], [2.46, 1.37, 22.19], [0.86, 1.55, 23.07], [3.38, 2.68, 23.2], [0.59, 4.22, 23.22], [-0.02, 0.17, 24.05], [1.06, 3.98, 36.37], [-0.85, 2.18, 35.78], [1.61, 2.08, 35.01], [0.36, 0.02, 34.65], [2.82, 0.01, 33.83], [-0.88, 2.15, 33.07], [1.59, 2.16, 32.5], [0.35, 0.01, 31.82], [2.83, 0.01, 31.11], [-0.89, 2.16, 30.47], [1.59, 2.16, 29.69], [0.34, 0.01, 29.08], [2.82, 0.02, 28.43], [-0.88, 2.16, 27.75], [1.62, 2.14, 26.81], [0.33, 0.03, 26.49], [0.32, 4.29, 25.64], [3.61, 2.31, 25.08]], "largest_force_eV_per_A": 0.06}, "notes_on_the_results": {"warnings": ["The Fermi level has reached r²SCAN's own conduction band, whose carriers hold it back, so the barriers are less sure. The edges are read just behind the relaxed atoms."]}, "run_times": ["structure search with the learned potential PET-MAD and D3 (58 atoms): 175 s on 16 vCPUs (AMD EPYC).", "r²SCAN+rVV10 potentials and edges of a bulk crystal in our DFT code (10 atoms): 5 s on 16 vCPUs (AMD EPYC).", "HSE06 band edges of a bulk crystal in our DFT code (10 atoms): 26 s on 16 vCPUs (Intel Xeon).", "r²SCAN+rVV10 relaxation of a slab in our DFT code, 3 runs (18 to 58 atoms): 29 to 93 s each on 16 vCPUs (Intel Xeon).", "r²SCAN+rVV10 single point of a slab in our DFT code, 3 runs (18 to 58 atoms): 21 to 349 s each on 16 vCPUs (Intel Xeon)."]}